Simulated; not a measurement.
{"series": "Adsorption of the compounds MF6 on a free sheet of graphene", "what_changes": "the central atom M", "about": "These values are gathered from the members' own records, and the series may have further members that aren't given here. A pair of members is compared in the methods that have both. The methods disagree on it if two put it in opposite orders, each by more than any stated margin, and it's otherwise too close to tell if one is within that margin. Signs are counted likewise. A percentage is null where the mean size is within the margin. Agreement between methods doesn't show that they're right.", "quantities": [{"quantity": "adsorption energy, in eV", "methods_and_checks": ["Plane-wave PAW DFT, with one adsorbate in a periodic slab's cell. A learned potential proposed the poses, r²SCAN+rVV10 relaxed the best, and the other functionals took its lowest structure, which they relaxed again on metals and left as it was elsewhere, so another form may be lower in them. Each value is for the lowest structure found in which the adsorbate stays whole, counted from the clean slab and the free adsorbate, and is negative for binding. A member that reacted in every start, or in effect in its lowest structure, is missing. Reactions weren't searched for and no barrier was calculated, so a member with no remark on a lower product may be only metastable too. Members can also differ in their cell, as each one's coverage shows, and unlike surfaces in their slab's thickness and in how fully they're ended."], "members": [{"member": "SF6", "note": "0.8 per nm²; no bond to the surface; its class is unchecked against measurements", "r²SCAN+rVV10": -0.25, "rev-vdW-DF2": -0.2, "RPBE-D3": -0.18}, {"member": "MoF6", "note": "0.8 per nm²; no bond to the surface; its class is unchecked against measurements", "r²SCAN+rVV10": -0.61, "rev-vdW-DF2": -0.55, "RPBE-D3": -0.58}, {"member": "WF6", "note": "0.8 per nm²; no bond to the surface; its class is unchecked against measurements", "r²SCAN+rVV10": -0.34, "rev-vdW-DF2": -0.31, "RPBE-D3": -0.35}], "agreement": {"margin": 0.05, "all methods": {"on_each_member's_sign": {"agree": 3, "disagree": 0}, "on_each_pair's_order": {"agree": 3, "disagree": 0}}, "rev-vdW-DF2 against r²SCAN+rVV10": {"on_each_member's_sign": {"agree": 3, "disagree": 0}, "on_each_pair's_order": {"agree": 3, "disagree": 0}, "mean_difference": 0.0467, "mean_absolute_difference_as_percent_of_the_mean_size": 11.7, "mean_absolute_difference_in_changes_between_members_as_percent_of_their_mean_size": 8.3}, "RPBE-D3 against r²SCAN+rVV10": {"on_each_member's_sign": {"agree": 3, "disagree": 0}, "on_each_pair's_order": {"agree": 3, "disagree": 0}, "mean_difference": 0.03, "mean_absolute_difference_as_percent_of_the_mean_size": 9.2, "mean_absolute_difference_in_changes_between_members_as_percent_of_their_mean_size": 22.2}}}]}